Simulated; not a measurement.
{"reaction": "WBr5 + SiHCl → W(SiHBrCl)Br4", "what": "Insertion in the gas: SiHCl inserts into the W–Br bond.", "about": "One reaction of two uncharged molecules in the gas. The first is a precursor for atomic layer or chemical vapour deposition, a fragment of one or the product of its earlier exchanges, and the other a co-reactant, etchant, by-product or radical that it may meet. Such reactions run where doses overlap, and are only analogues of those on a surface. The reaction was listed by rule, so the same pair may react faster in another way, and its molecules may never have been made. Each is taken as a monomer, though some, such as BH3 and many of Al's, dimerise. Formulas show which atoms are joined, and no multiple bonds.", "method": {"program": "PySCF 2.15.1, in Gaussian basis sets with density fitting. Elements beyond Kr have scalar-relativistic core potentials, and lighter ones no relativity.", "search": "The learned potential OrbMol-v2 searched each molecule's shapes, conformers and spins. It sought the path from random guesses with the bonds half made, and by drawing the free molecules together, and followed each saddle down on both sides. Isomers of one complex are taken to interconvert freely.", "structures": "The lowest few forms of each molecule and the lowest path's saddles were relaxed in ωB97X-D3(BJ), in def2-TZVP with def2-SVP on C and H. So were that path's intermediates, and the reactants' complex and the deepest one where the potential binds them by over 34 kJ/mol, in one whole spin. That functional also gave the harmonic vibrations (by finite differences), the dipoles, the Mayer bond orders and the Hirshfeld charges, whose free atoms are spherical, spin-restricted Hartree–Fock ones.", "energies": "Single points on those structures in def2-TZVPD, with no counterpoise correction. ωB97M-V is the main method, and each molecule has the spin that is lowest in it. Open shells are unrestricted, and so is a singlet saddle, pair's complex or molecule with a partly filled d shell, where ωB97X-D3(BJ) finds that lower. Those states were tested for stability only in that functional, from which the others start. The d⁰ molecules of Cr, Ru and Os were tested too, unless a doubt says otherwise, but are taken as open shells only where all four functionals prefer that by 8 kJ/mol or more, since exact exchange favours it. Other singlet molecules are restricted and untested. r²SCAN has no exact exchange, and usually puts barriers too low. Spin–orbit coupling is left out, but for the levels of free O, OH and halogen atoms, which are from separate first-order PBE0 runs in our DFT code.", "thermal_terms": "Ideal gases at 1 bar, of rigid rotors with unscaled harmonic vibrations, each in one conformer. The entropy of modes under about 100 cm⁻¹ is damped by Grimme's formula. All the methods share these terms.", "rates": "Transition-state theory from the free reactants over each saddle, with Eckart's tunnelling. That is in series with their meeting, as hard spheres 5 Å across, and with the products' parting, by detailed balance with such a meeting (or for a single product, with its falling apart at kT/h). They're forward rates, in the limit of high pressure, with any complex in a steady state. An error of 10 kJ/mol changes one eightfold at 300 °C. The shared entropies' error can be tenfold too, and isn't in the spread."}, "known_errors": ["Against measurements on small molecules, ωB97M-V missed three of our five marks. Its reaction enthalpies are off by 7 kJ/mol on average (8%) in 27 cases with no transition metal, which passed, and by 20 (24%) in 14 with one, which missed. Its 16 rates of abstraction are off threefold on average, which passed. Its 12 other rates are off twentyfold, and their changes between like cases by 106%, which missed. The worst are its only two of transition metals: Ti(NMe2)4 with NH3 is ten million times too slow, for no known reason, and Fe(CO)4 with H2, which changes spin, 20,000 times too fast. Its 20 activation energies are off by 7 kJ/mol (42%), which missed. In that order CCSD(T), which lacks that Ti case, is off by 6%, 16%, elevenfold, eightfold and 21%. Four more cases have no calculated rate. Nearly all the rates are of silanes and germanes, and none is of Mo, W, Ru, Rh or Ir, nor of an exchange between centres, a silylation, an addition to an oxo or a transfer of O.", "In 47 random cases with a rate, most of them small, a separate search from other random starts gave one over ten times higher in 1 (2%), by 300,000 times, and over ten times lower in 2.", "DFT refines only the potential's lowest saddle for a stage, unless that fails. "], "molecules": {"WBr5": {"spin": "doublet", "reacting_bonds": ["W–Br 2.39 Å, order 1.20"], "charges_e": ["W +0.39"], "dipole_D": 1.19, "symmetry_number": 2}, "SiHCl": {"spin": "singlet", "dipole_D": 1.05, "symmetry_number": 1}, "W(SiHBrCl)Br4": {"spin": "doublet", "reacting_bonds": ["W–Si 2.49 Å, order 0.84", "Si–Br 2.25 Å, order 0.98"], "charges_e": ["W +0.26", "Si +0.22"], "dipole_D": 1.5, "symmetry_number": 1}}, "the_parted_bond_in_the_product": "W–Br 2.81 Å, order 0.37", "reaction_enthalpy_at_298_K_kJ_mol": {"ωB97M-V": -221.9, "PW6B95-D3(BJ)": -228.9, "PBE0-D3(BJ)": -236.6, "r²SCAN-D4": -225.6, "range": "14.7 kJ/mol, 6% of their mean size", "signs": "agree"}, "of_which_zero_point_kJ_mol": 11.4, "reaction_entropy_at_298_K_J_mol_K": -178.0, "ωB97M-V_reaction_free_energy_at_1_bar_kJ_mol": {"100 °C": -154.8, "200 °C": -136.3, "300 °C": -117.7, "400 °C": -99.3}, "paths": [{"whole_spin": "doublet", "tries": 192, "path": "The lowest that one search found. A lower one may exist.", "another_search": "Those tries were in two searches, and the other's path is 3.0 powers of ten slower at 300 °C in ωB97M-V.", "stages": [{"no_barrier": "On the potential the free reactants can fall together into the product with no barrier. ωB97X-D3(BJ) single points at 23 places on that approach, from +2 to -281 kJ/mol over those molecules in their lowest spins, show none over 4 kJ/mol, though one between two of them wouldn't show, and that functional and basis tend to bind more than ωB97M-V does."}], "lowest_complexes_found": [{"what": "the reactants' complex", "enthalpy_over_the_free_reactants_at_298_K_kJ_mol": {"ωB97M-V": -117.3, "PW6B95-D3(BJ)": -130.1, "PBE0-D3(BJ)": -132.3, "r²SCAN-D4": -123.8, "range": "15.0 kJ/mol, 12% of their mean size", "signs": "agree"}, "entropy_at_298_K_J_mol_K": -174.5, "parting": ["W–Br 2.62 Å, order 0.57"], "forming": ["W–Si 3.17 Å, order 0.20", "Si–Br 2.41 Å, order 0.77"], "other_bonds_between_the_two": ["W–H 1.83 Å, order 0.48"], "charge_on_the_first_reactants_atoms_e": 0.02, "spin_on_them": 1.01}]}], "rates": {"caution": "Some of these results are doubtful; see the notes after them.", "no_saddle": "The methods enter only by the reaction's free energy, so their agreement says nothing of the rate's error.", "°C": [100, 200, 300, 400], "log10_rate_constant_cm3_per_molecule_and_s": {"hard spheres": [-9.5, -9.5, -9.4, -9.4]}, "ωB97M-V_log10_chance_per_collision": [0.0, 0.0, 0.0, 0.0], "ωB97M-V_limited_at_300_°C_by": "the reactants' meeting, so this is only a ceiling, and the need to line up can make the real rate far lower", "notes_on_the_results": {"caution": ["The other search's path has a saddle, whose enthalpy in ωB97M-V is -35 kJ/mol over the free reactants, and gives a log10 rate constant of -12.4 at 300 °C. The path here may go through as narrow a pass, whose entropy its ceiling leaves out, so the real rate may be as low as that."]}}, "doubts": ["A single product has to lose its energy in collisions, so at a reactor's low pressure the rate can be far lower, or the product may fall apart in another way.", "An open 5d shell has strong spin–orbit coupling, which is left out, and can move these energies by tens of kJ/mol.", "Some of these results are doubtful; see the notes after them."], "notes_on_the_results": {"doubts": ["The other search's path has a saddle, whose enthalpy in ωB97M-V is -35 kJ/mol over the free reactants, and gives a log10 rate constant of -12.4 at 300 °C. The path here may go through as narrow a pass, whose entropy its ceiling leaves out, so the real rate may be as low as that.", "In the product the parted bond is only 0.42 Å longer than it was, so some of it remains, as a bridge or as in a σ complex."]}, "run_times": ["search over shapes, conformers and spins, with the learned potential OrbMol-v2, 3 runs (3 to 9 atoms): 14 to 37 s each on 4 vCPUs (AMD EPYC).", "ωB97X-D3(BJ) relaxations and vibrations, and single points in four functionals, in PySCF, 2 runs (6 to 9 atoms): 5,987 to 6,955 s each on 16 vCPUs (AMD EPYC).", "ωB97X-D3(BJ) relaxations and vibrations, and single points in four functionals, in PySCF (3 atoms): 33 s on 4 vCPUs (AMD EPYC).", "search for a reaction's path, with the learned potential OrbMol-v2, 2 runs (9 atoms): 189 to 299 s each on 16 vCPUs (AMD EPYC).", "ωB97X-D3(BJ) saddle search and vibrations, and single points in four functionals, in PySCF (9 atoms): 17,740 s on 16 vCPUs (AMD EPYC).", "ωB97X-D3(BJ) relaxation of a complex, its vibrations, and single points in four functionals, in PySCF, 2 runs (9 atoms): 5,335 to 7,233 s each on 16 vCPUs (AMD EPYC, Intel Xeon).", "ωB97X-D3(BJ) single points along a path, in PySCF (9 atoms): 6,459 s on 16 vCPUs (AMD EPYC)."]}